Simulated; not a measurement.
{"material": "I4/mcm Zr₂Ni(101) on Pnma YF₃(010)", "family": "metals on semiconductors and insulators", "design": {"substrate": "YF3", "film": "Zr2Ni", "fit": 1}, "method": "One abrupt interface between two stoichiometric slabs in vacuum, at 0 K, with the film strained to the substrate. Indices are on the axes of each space group's standard setting. Each crystal was relaxed beforehand in r²SCAN+rVV10 in VASP. The learned potential PET-MAD ranked its faces and endings, and with D3 chose the arrangement, and but for magnetic metals and some other magnets set the film's thinning and inner displacements and each slab's far face, which DFT holds as they are. r²SCAN+rVV10 in our DFT code (PAW, 480 eV, dipole correction) relaxed up to 6 Å on each side of the interface, and the same atoms of each slab alone, for up to three pairs of endings. The values are those of the pair with the highest work of separation less the cost of its two cuts, which is the potential's less what the bare slabs gain in DFT. Band edges are those of the unstrained bulk crystals in HSE06, plus any spin–orbit shift from r²SCAN in VASP, lined up by the atoms' potentials in each slab's middle, and followed to the interface along any field there.", "check_against_measurements": {"summary": "The barriers were compared with published measurements on 249 pairs, whatever face was measured and with a pair's two barriers related by its measured gap, and were 0.45 eV off for electrons and 0.53 for holes (root mean square), with the largest misses on wide gaps. Their differences between two substrates under one metal beat predicting none, though for electrons only narrowly without the gaps of over 5 eV, but those between two metals on one substrate didn't: they were 0.44 eV off against 0.38, though 70% of those measured at 0.2 eV or more had the right sign. The works were compared with those of 62 pairs, mostly from liquid drops on ceramics or glass and then raised by 28% (the median by which the solid metals' calculated surface energies exceed their liquids' measured surface tensions), and were 0.76 J/m² too high on average, most of all on nitrides, SiC and diamond, and their differences were worse than predicting none (1.04 against 0.54 J/m²). The dipole is unchecked. Where two metals' barriers were calculated to differ by 0.65 eV or more, the measured difference was typically a third of that, so a ranking of metals is the calculation's, and may not hold in real contacts. The 25 electron barriers that were calculated at 0.6 eV or less, with 1.5 eV or more for holes, were 0.5 eV too low on average. About a fifth of the library was added after this comparison: most of its magnets, ordered alloys and semimetals, every crystal of over 24 atoms, and those with Pr, Nd or a noble gas. Eleven electron barriers with those metals, seven of them Cr's, were then 0.77 eV off, or 0.43 without Cr on BN, which was 2.2 eV too low. Three more were stopped unfinished.", "properties": {"electron barrier": {"bar": "missed, with an error in a change of substrate of 0.63 eV, against a bar of 0.40 and 1.31 for predicting no change", "least_change_taken_as_resolved": "0.65 eV"}, "hole barrier": {"bar": "missed, with an error in a change of substrate of 0.80 eV, against a bar of 0.40 and 1.71 for predicting no change", "least_change_taken_as_resolved": "0.8 eV"}}, "failed": {"a barrier's change between two metals on one substrate": "an error of 0.44 eV, against a bar of 0.40 and 0.38 for predicting no change", "work of separation": "an error in a change of 1.04 J/m², against a bar of 0.45 and 0.54 for predicting no change"}}, "known_limit": "Against measurements of liquid metals on crystals with a gap, this method's works of separation did worse than predicting no change. They are those of ideal, clean faces, and can be many times the measured ones, above all on diamond, SiC and nitrides.", "warnings": ["Nothing tests how far the two crystals would react in time, or whether this interface could be grown. Other faces, endings or oxygen contents can give very different values."], "substrate": {"formula": "YF3", "space_group": "Pnma", "lattice_lengths_A": [6.37, 6.835, 4.34], "face": "(010)", "cells_in_the_ending": 1, "outer_planes_before_relaxing": "F₂, Y₂F₂ at 1.3 Å, F₂ at 2.6 Å", "on_the_relaxed_bare_face": "each element's outermost atom lies at a depth of 0.0 Å for F and 1.3 Å for Y", "hse06_gap_eV": 10.31, "r2scan_rvv10_gap_without_spin_orbit_coupling_eV": 8.72, "spin_orbit_coupling_included": true, "bare_ionisation_energy_eV": 10.79, "bare_electron_affinity_eV": 0.48}, "film": {"formula": "Zr2Ni", "space_group": "I4/mcm", "lattice_lengths_A": [6.451, 6.451, 5.235], "face": "(101)", "cells_in_the_ending": 1, "outer_planes_before_relaxing": "Zr, Ni at 0.3 Å, Zr at 0.7 Å, Zr at 2.0 Å", "on_the_relaxed_bare_face": "each element's outermost atom lies at a depth of 0.0 Å for Zr and 0.4 Å for Ni", "note": "The lattice lengths are the unstrained crystal's, and the bare levels the strained film's.", "bare_work_function_eV": 3.6}, "fit": "2 cells of Zr₂Ni(101) on 2 of YF₃(010), with [010] along [100], in 55.3 Å² and 132 atoms; the film is strained by +4.5% and −1.3% in the plane and −1.4% along its normal", "values": {"electron_barrier_eV": 2.6, "hole_barrier_eV": 7.72, "work_of_separation_J_per_m2": 0.93, "shortest_distance_across_A": 2.17, "interface_dipole_eV": 0.52}, "standard_errors": {}, "definitions": {"electron_barrier_eV": "The substrate's conduction edge less the Fermi level.", "hole_barrier_eV": "The Fermi level less the substrate's valence edge.", "work_of_separation_J_per_m2": "The energy to part the interface into two relaxed slabs, with the film still strained.", "shortest_distance_across_A": "The shortest distance between an atom of the substrate and one of the film.", "interface_dipole_eV": "How far joining raises the film's levels against the substrate's, from where a common vacuum level puts them."}, "search": ["the learned potential PET-MAD, with D3's dispersion, relaxed 32 placings, and has a work of separation of 1.24 J/m² for this one", "YF₃ ends, before relaxing and in one cell of its face, in F₂, Y₂F₂ at 1.3 Å, F₂ at 2.6 Å", "Zr₂Ni ends, before relaxing and in one cell of its face, in Zr, Ni at 0.3 Å, Zr at 0.7 Å, Zr at 2.0 Å"], "other_endings": [], "bonding": "shortest distance across 2.17 Å (Zr–F, the film's atom first); contacts within 1.17 times their covalent radii and 0.7 Å of both atoms' shortest: Zr–F 7.2 per nm² at 2.17–2.33 Å, Ni–Y 1.8 per nm² at 3.52 Å", "structure": {"cell_A": [[0.0, 6.37, 0.0], [-8.679, 0.0, 0.0], [0.0, 0.0, 46.08]], "symbols": "F F Y Y F F F F F F Y Y F F F F F F Y Y F F F F F F Y Y F F F F F F Y Y F F F F F F Y Y F F F F F F Y Y F F F F F F Y Y F F F F F F Y Y F F F F F F Y Y F F F F F F Y Y F F F F F F Y Y F F F F Zr Ni Zr Zr Ni Zr Zr Ni Zr Zr Ni Zr Zr Ni Zr Zr Ni Zr Zr Ni Zr Zr Ni Zr Zr Ni Zr Zr Ni Zr Zr Ni Zr Zr Ni Zr", "substrate_atoms": 96, "positions_from_the_learned_potential_A": [[-1.57, 4.19, 7.01], [-0.6, 1.01, 7.01], [-0.34, 5.56, 8.28], [-1.83, 2.38, 8.28], [-3.89, 3.32, 8.23], [-2.61, 0.13, 8.23], [-0.55, 1.05, 9.59], [-1.62, 4.24, 9.59], [-3.82, 5.33, 10.43], [-2.69, 2.14, 10.43], [-4.07, 0.84, 11.72], [-2.45, 4.02, 11.72], [-0.37, 3.05, 11.73], [-1.8, 6.23, 11.73], [-2.68, 2.13, 13.01], [-3.83, 5.31, 13.01], [-1.66, 4.24, 13.87], [-0.51, 1.06, 13.87], [-0.27, 5.54, 15.15], [-1.9, 2.35, 15.15], [-3.97, 3.32, 15.15], [-2.54, 0.13, 15.15], [-0.51, 1.06, 16.42], [-1.66, 4.24, 16.42], [-3.83, 5.31, 17.29], [-2.68, 2.13, 17.29], [-4.07, 0.83, 18.57], [-2.44, 4.02, 18.57], [-0.37, 3.05, 18.57], [-1.8, 6.24, 18.57], [-2.68, 2.13, 19.84], [-3.83, 5.31, 19.84], [-1.66, 4.24, 20.7], [-0.51, 1.06, 20.7], [-0.27, 5.51, 21.94], [-1.91, 2.34, 21.95], [-3.97, 3.31, 22.02], [-2.52, 0.12, 22.01], [-0.51, 1.02, 23.29], [-1.65, 4.21, 23.31], [-3.77, 5.33, 24.14], [-2.65, 2.11, 24.21], [-4.09, 0.85, 25.38], [-2.42, 4.01, 25.46], [-0.42, 3.03, 25.54], [-1.76, 6.22, 25.59], [-2.79, 2.11, 26.78], [-4.04, 5.25, 26.55], [-5.91, 4.19, 7.01], [-4.94, 1.01, 7.01], [-4.68, 5.56, 8.28], [-6.17, 2.38, 8.28], [-8.23, 3.32, 8.23], [-6.95, 0.13, 8.23], [-4.89, 1.05, 9.59], [-5.96, 4.24, 9.59], [-8.16, 5.33, 10.43], [-7.03, 2.14, 10.43], [-8.41, 0.84, 11.72], [-6.79, 4.02, 11.72], [-4.71, 3.05, 11.73], [-6.14, 6.23, 11.73], [-7.02, 2.13, 13.01], [-8.17, 5.31, 13.01], [-6.0, 4.24, 13.87], [-4.85, 1.06, 13.87], [-4.61, 5.54, 15.15], [-6.24, 2.35, 15.15], [-8.31, 3.32, 15.15], [-6.88, 0.13, 15.15], [-4.85, 1.06, 16.42], [-6.0, 4.24, 16.42], [-8.17, 5.31, 17.29], [-7.02, 2.13, 17.29], [-8.41, 0.83, 18.57], [-6.78, 4.02, 18.57], [-4.71, 3.05, 18.57], [-6.14, 6.24, 18.57], [-7.02, 2.13, 19.84], [-8.17, 5.31, 19.84], [-6.0, 4.24, 20.7], [-4.85, 1.06, 20.7], [-4.59, 5.53, 21.94], [-6.25, 2.34, 21.94], [-8.32, 3.31, 22.01], [-6.88, 0.13, 22.04], [-4.83, 1.07, 23.27], [-5.99, 4.25, 23.28], [-8.2, 5.26, 24.19], [-7.05, 2.18, 24.14], [-8.39, 0.81, 25.34], [-6.72, 4.06, 25.37], [-4.74, 3.03, 25.46], [-6.15, 6.32, 25.34], [-7.13, 2.21, 26.68], [-7.9, 5.38, 26.8], [-3.12, 0.3, 39.07], [-5.65, 1.35, 38.76], [-8.26, 0.23, 38.45], [-1.26, 2.33, 37.23], [-3.82, 1.27, 36.88], [-6.5, 2.32, 36.53], [-8.26, 0.25, 35.21], [-2.19, 1.3, 34.84], [-0.47, 3.43, 34.49], [-6.57, 2.34, 33.21], [-0.51, 1.27, 32.84], [-3.1, 2.32, 32.47], [-0.53, 3.43, 31.2], [-7.53, 1.29, 30.81], [-1.41, 0.25, 30.45], [-3.07, 2.33, 29.01], [-5.57, 1.15, 29.0], [-8.11, 2.41, 28.64], [-7.46, 3.49, 39.07], [-1.31, 4.54, 38.76], [-3.92, 3.41, 38.45], [-5.6, 5.51, 37.23], [-8.16, 4.46, 36.88], [-2.16, 5.51, 36.53], [-3.92, 3.43, 35.21], [-6.53, 4.48, 34.84], [-4.81, 0.24, 34.49], [-2.22, 5.53, 33.22], [-4.86, 4.44, 32.85], [-7.46, 5.51, 32.46], [-4.89, 0.26, 31.24], [-3.21, 4.44, 30.88], [-5.75, 3.45, 30.45], [-7.51, 5.59, 29.04], [-1.45, 4.38, 29.0], [-3.93, 5.42, 28.69]], "relaxed_positions_A": [[-1.57, 4.19, 7.01], [-0.6, 1.01, 7.01], [-0.34, 5.56, 8.28], [-1.83, 2.38, 8.28], [-3.89, 3.32, 8.23], [-2.61, 0.13, 8.23], [-0.55, 1.05, 9.59], [-1.62, 4.24, 9.59], [-3.82, 5.33, 10.43], [-2.69, 2.14, 10.43], [-4.07, 0.84, 11.72], [-2.45, 4.02, 11.72], [-0.37, 3.05, 11.73], [-1.8, 6.23, 11.73], [-2.68, 2.13, 13.01], [-3.83, 5.31, 13.01], [-1.66, 4.24, 13.87], [-0.51, 1.06, 13.87], [-0.27, 5.54, 15.15], [-1.9, 2.35, 15.15], [-3.97, 3.32, 15.15], [-2.54, 0.13, 15.15], [-0.51, 1.06, 16.42], [-1.66, 4.24, 16.42], [-3.83, 5.31, 17.29], [-2.68, 2.13, 17.29], [-4.07, 0.83, 18.57], [-2.44, 4.02, 18.57], [-0.37, 3.05, 18.57], [-1.8, 6.24, 18.57], [-2.68, 2.13, 19.84], [-3.83, 5.31, 19.84], [-1.66, 4.24, 20.7], [-0.51, 1.06, 20.7], [-0.28, 5.52, 21.98], [-1.9, 2.36, 22.0], [-3.96, 3.32, 21.98], [-2.53, 0.14, 21.97], [-0.51, 1.03, 23.27], [-1.64, 4.22, 23.28], [-3.77, 5.33, 24.1], [-2.66, 2.12, 24.17], [-4.08, 0.85, 25.37], [-2.41, 4.0, 25.54], [-0.41, 3.01, 25.46], [-1.77, 6.21, 25.5], [-2.81, 2.08, 26.74], [-4.04, 5.28, 26.51], [-5.91, 4.19, 7.01], [-4.94, 1.01, 7.01], [-4.68, 5.56, 8.28], [-6.17, 2.38, 8.28], [-8.23, 3.32, 8.23], [-6.95, 0.13, 8.23], [-4.89, 1.05, 9.59], [-5.96, 4.24, 9.59], [-8.16, 5.33, 10.43], [-7.03, 2.14, 10.43], [-8.41, 0.84, 11.72], [-6.79, 4.02, 11.72], [-4.71, 3.05, 11.73], [-6.14, 6.23, 11.73], [-7.02, 2.13, 13.01], [-8.17, 5.31, 13.01], [-6.0, 4.24, 13.87], [-4.85, 1.06, 13.87], [-4.61, 5.54, 15.15], [-6.24, 2.35, 15.15], [-8.31, 3.32, 15.15], [-6.88, 0.13, 15.15], [-4.85, 1.06, 16.42], [-6.0, 4.24, 16.42], [-8.17, 5.31, 17.29], [-7.02, 2.13, 17.29], [-8.41, 0.83, 18.57], [-6.78, 4.02, 18.57], [-4.71, 3.05, 18.57], [-6.14, 6.24, 18.57], [-7.02, 2.13, 19.84], [-8.17, 5.31, 19.84], [-6.0, 4.24, 20.7], [-4.85, 1.06, 20.7], [-4.59, 5.54, 21.98], [-6.24, 2.35, 21.97], [-8.31, 3.32, 21.97], [-6.89, 0.14, 22.01], [-4.83, 1.09, 23.23], [-5.98, 4.26, 23.25], [-8.18, 5.26, 24.16], [-7.05, 2.18, 24.11], [-8.39, 0.8, 25.37], [-6.71, 4.05, 25.38], [-4.74, 3.03, 25.39], [-6.14, 6.31, 25.26], [-7.13, 2.21, 26.64], [-7.86, 5.4, 26.75], [-3.14, 0.32, 39.06], [-5.67, 1.37, 38.75], [-8.29, 0.25, 38.44], [-1.28, 2.34, 37.22], [-3.84, 1.29, 36.87], [-6.52, 2.34, 36.52], [-8.29, 0.26, 35.2], [-2.21, 1.32, 34.83], [-0.49, 3.44, 34.48], [-6.61, 2.34, 33.19], [-0.53, 1.28, 32.84], [-3.17, 2.33, 32.48], [-0.58, 3.44, 31.17], [-7.55, 1.27, 30.79], [-1.42, 0.28, 30.48], [-3.06, 2.35, 29.01], [-5.69, 1.18, 28.98], [-8.12, 2.44, 28.61], [-7.48, 3.5, 39.06], [-1.33, 4.56, 38.75], [-3.95, 3.43, 38.44], [-5.62, 5.53, 37.22], [-8.18, 4.48, 36.87], [-2.18, 5.52, 36.52], [-3.95, 3.45, 35.2], [-6.55, 4.5, 34.83], [-4.83, 0.26, 34.48], [-2.26, 5.54, 33.21], [-4.89, 4.45, 32.83], [-7.5, 5.53, 32.48], [-4.93, 0.25, 31.19], [-3.21, 4.43, 30.88], [-5.78, 3.48, 30.44], [-7.55, 5.58, 29.06], [-1.45, 4.4, 28.9], [-3.85, 5.41, 28.66]], "largest_force_eV_per_A": 0.034}, "run_times": ["structure search with the learned potential PET-MAD and D3 (132 atoms): 231 s on 16 vCPUs (AMD EPYC).", "r²SCAN+rVV10 potentials and edges of a bulk crystal in our DFT code (16 atoms): 5 s on 16 vCPUs (AMD EPYC).", "HSE06 band edges of a bulk crystal in our DFT code (16 atoms): 9 s on 16 vCPUs (Intel Xeon).", "r²SCAN+rVV10 relaxation of a slab in our DFT code, 3 runs (36 to 132 atoms): 47 to 752 s each on 16 vCPUs (Intel Xeon).", "r²SCAN+rVV10 single point of a slab in our DFT code, 3 runs (36 to 132 atoms): 43 to 430 s each on 16 vCPUs (Intel Xeon)."]}